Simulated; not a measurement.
{"series": "Ordered monolayers: R = biphenyl-4-yl; bare Mo(110); 4.77 molecules per nm²", "what_changes": "the head", "about": "These values are gathered from the members' own records, and the series may have further members that aren't given here. A pair of members is compared in the methods that have both. The methods disagree on it if two put it in opposite orders, each by more than any stated margin, and it's otherwise too close to tell if one is within that margin. Signs are counted likewise. A percentage is null where the mean size is within the margin. Agreement between methods doesn't show that they're right.", "quantities": [{"quantity": "the energy of the equation, per molecule, in eV", "methods_and_checks": ["Plane-wave PAW DFT in VASP 6.6.1, at 0 K with no vibrations. rev-vdW-DF2 relaxed the structures, and r²SCAN+rVV10, optB88-vdW and BEEF-vdW are single points on those. These calculations missed our marks against measured monolayers, as their changes of work function are off by 69 to 87%, mostly too negative, and their energies are unchecked. A second, harder search of 55 random layers found a packing over 0.1 eV lower for 3 of them, by up to 0.3 eV (16%). It moved their changes of work function, which depend strongly on the packing, by about 0.14 eV (12%) on average, and by up to 1.6 eV."], "members": [{"member": "R–COOH → RCOO* + ½ H₂", "rev-vdW-DF2": -2.79, "r²SCAN+rVV10": -2.97, "optB88-vdW": -3.17, "BEEF-vdW": -2.28}, {"member": "R–PO(OH)₂ → RPO₃H* + ½ H₂", "rev-vdW-DF2": -3.61, "r²SCAN+rVV10": -3.85, "optB88-vdW": -3.98, "BEEF-vdW": -2.79}, {"member": "R–SH → RS* + ½ H₂", "rev-vdW-DF2": -3.19, "r²SCAN+rVV10": -3.4, "optB88-vdW": -3.4, "BEEF-vdW": -2.62}], "agreement": {"margin": 0.1, "all methods": {"on_each_member's_sign": {"agree": 3, "disagree": 0}, "on_each_pair's_order": {"agree": 3, "disagree": 0}}, "r²SCAN+rVV10 against rev-vdW-DF2": {"on_each_member's_sign": {"agree": 3, "disagree": 0}, "on_each_pair's_order": {"agree": 3, "disagree": 0}, "mean_difference": -0.21, "mean_absolute_difference_as_percent_of_the_mean_size": 6.6, "mean_absolute_difference_in_changes_between_members_as_percent_of_their_mean_size": 7.3}, "optB88-vdW against rev-vdW-DF2": {"on_each_member's_sign": {"agree": 3, "disagree": 0}, "on_each_pair's_order": {"agree": 3, "disagree": 0}, "mean_difference": -0.32, "mean_absolute_difference_as_percent_of_the_mean_size": 10.0, "mean_absolute_difference_in_changes_between_members_as_percent_of_their_mean_size": 20.7}, "BEEF-vdW against rev-vdW-DF2": {"on_each_member's_sign": {"agree": 3, "disagree": 0}, "on_each_pair's_order": {"agree": 3, "disagree": 0}, "mean_difference": 0.633, "mean_absolute_difference_as_percent_of_the_mean_size": 19.8, "mean_absolute_difference_in_changes_between_members_as_percent_of_their_mean_size": 37.8}}}, {"quantity": "the change of work function, in eV", "methods_and_checks": ["Plane-wave PAW DFT in VASP 6.6.1, at 0 K with no vibrations. rev-vdW-DF2 relaxed the structures, and r²SCAN+rVV10, optB88-vdW and BEEF-vdW are single points on those. These calculations missed our marks against measured monolayers, as their changes of work function are off by 69 to 87%, mostly too negative, and their energies are unchecked. A second, harder search of 55 random layers found a packing over 0.1 eV lower for 3 of them, by up to 0.3 eV (16%). It moved their changes of work function, which depend strongly on the packing, by about 0.14 eV (12%) on average, and by up to 1.6 eV."], "members": [{"member": "R–COOH → RCOO* + ½ H₂", "rev-vdW-DF2": -1.93, "r²SCAN+rVV10": -2.08, "optB88-vdW": -1.89, "BEEF-vdW": -1.8}, {"member": "R–PO(OH)₂ → RPO₃H* + ½ H₂", "rev-vdW-DF2": -2.39, "r²SCAN+rVV10": -2.54, "optB88-vdW": -2.36, "BEEF-vdW": -2.26}, {"member": "R–SH → RS* + ½ H₂", "rev-vdW-DF2": -1.65, "r²SCAN+rVV10": -1.71, "optB88-vdW": -1.61, "BEEF-vdW": -1.49}], "agreement": {"margin": 0.3, "all methods": {"on_each_member's_sign": {"agree": 3, "disagree": 0}, "on_each_pair's_order": {"agree": 2, "disagree": 0, "too_close_to_tell": 1}}, "r²SCAN+rVV10 against rev-vdW-DF2": {"on_each_member's_sign": {"agree": 3, "disagree": 0}, "on_each_pair's_order": {"agree": 2, "disagree": 0, "too_close_to_tell": 1}, "mean_difference": -0.12, "mean_absolute_difference_as_percent_of_the_mean_size": 6.0, "mean_absolute_difference_in_changes_between_members_as_percent_of_their_mean_size": 12.2}, "optB88-vdW against rev-vdW-DF2": {"on_each_member's_sign": {"agree": 3, "disagree": 0}, "on_each_pair's_order": {"agree": 2, "disagree": 0, "too_close_to_tell": 1}, "mean_difference": 0.0367, "mean_absolute_difference_as_percent_of_the_mean_size": 1.8, "mean_absolute_difference_in_changes_between_members_as_percent_of_their_mean_size": 1.4}, "BEEF-vdW against rev-vdW-DF2": {"on_each_member's_sign": {"agree": 3, "disagree": 0}, "on_each_pair's_order": {"agree": 2, "disagree": 0, "too_close_to_tell": 1}, "mean_difference": 0.14, "mean_absolute_difference_as_percent_of_the_mean_size": 7.0, "mean_absolute_difference_in_changes_between_members_as_percent_of_their_mean_size": 4.1}}}]}